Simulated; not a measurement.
{"material": "R-3 CaMgC₂O₆(21-34) on P4₂/mnm GeO₂(110)", "family": "junctions of semiconductors and insulators", "design": {"substrate": "GeO2", "film": "CaMgC2O6", "fit": 1}, "method": "One abrupt interface between two stoichiometric slabs in vacuum, at 0 K, with the film strained to the substrate. Indices are on the axes of each space group's standard setting. Each crystal was relaxed beforehand in r²SCAN+rVV10 in VASP. The learned potential PET-MAD ranked its faces and endings, and with D3 chose the arrangement, and but for magnetic metals and some other magnets set the film's thinning and inner displacements and each slab's far face, which DFT holds as they are. r²SCAN+rVV10 in our DFT code (PAW, 480 eV, dipole correction) relaxed up to 6 Å on each side of the interface, and the same atoms of each slab alone, for up to three pairs of endings. The values are those of the pair with the highest work of separation less the cost of its two cuts, which is the potential's less what the bare slabs gain in DFT. Band edges are those of the unstrained bulk crystals in HSE06, plus any spin–orbit shift from r²SCAN in VASP, lined up by the atoms' potentials in each slab's middle, and followed to the interface along any field there.", "check_against_measurements": {"summary": "The valence offsets were compared with published measurements on 103 pairs, whatever face was measured, and the conduction offsets on 40, many of them derived from measured gaps. They were 0.91 and 0.93 eV off (root mean square). Half of the valence offsets were within 0.38 eV, but 19 missed by over 1 eV, and the worst by 3.9 eV. Sorted afterwards, those with a face that is said to be made neutral by a partly filled plane, or with a warning of a field, did no better than predicting no change, and those with a gap of over 6 eV were about 1.2 eV off. The work and the dipole are unchecked. About a fifth of the library was added after this comparison: most of its magnets, ordered alloys and semimetals, every crystal of over 24 atoms, and those with Pr, Nd or a noble gas.", "properties": {"valence offset": {"bar": "missed, with a mean error in a change of 0.92 eV, against a bar of 0.35 and 1.76 for predicting no change", "least_change_taken_as_resolved": "0.95 eV"}, "conduction offset": {"bar": "missed, with a mean error in a change of 0.70 eV, against a bar of 0.35 and 1.42 for predicting no change", "least_change_taken_as_resolved": "0.95 eV"}}}, "known_limit": "Our DFT code often warns that a k-mesh, which is shifted off Γ, lacks the crystal's symmetry. For 107 bulk crystals with that warning, the HSE06 gaps were within 0.1 eV of VASP's. Its effect on the slabs is untested.", "warnings": ["Nothing tests how far the two crystals would react in time, or whether this interface could be grown. Other faces, endings or oxygen contents can give very different values."], "caution": "Some of these results are doubtful; see the notes after them.", "substrate": {"formula": "GeO2", "space_group": "P4_2/mnm", "lattice_lengths_A": [4.4, 4.4, 2.875], "face": "(110)", "cells_in_the_ending": 1, "outer_planes_before_relaxing": "O, Ge₂O₂ at 1.2 Å, O at 2.4 Å", "on_the_relaxed_bare_face": "each element's outermost atom lies at a depth of 0.0 Å for O and 1.1 Å for Ge", "hse06_gap_eV": 3.75, "r2scan_rvv10_gap_without_spin_orbit_coupling_eV": 2.51, "spin_orbit_coupling_included": true, "bare_ionisation_energy_eV": 9.36, "bare_electron_affinity_eV": 5.61}, "film": {"formula": "CaMgC2O6", "space_group": "R-3", "lattice_lengths_A": [4.799, 4.799, 15.788], "face": "(21-34)", "cells_in_the_ending": 1, "outer_planes_before_relaxing": "O₂, CaMgCO at 1.0 Å, CO at 1.3 Å, O₂ at 1.6 Å", "on_the_relaxed_bare_face": "each element's outermost atom lies at a depth of 0.0 Å for O, 0.6 Å for C, 0.8 Å for Mg and 0.8 Å for Ca", "note": "The lattice lengths are the unstrained crystal's, and the bare levels the strained film's.", "hse06_gap_eV": 7.2, "r2scan_rvv10_gap_without_spin_orbit_coupling_eV": 5.84, "spin_orbit_coupling_included": false, "bare_ionisation_energy_eV": 7.99, "bare_electron_affinity_eV": 0.79}, "fit": "1 cell of CaMgC₂O₆(21-34) on 4 of GeO₂(110), with [01-1-1] along [001], in 71.6 Å² and 274 atoms; the film is strained by +4.6% and −4.9% in the plane and +0.8% along its normal", "values": {"valence_offset_eV": -0.4, "conduction_offset_eV": 3.05, "work_of_separation_J_per_m2": 1.2, "shortest_distance_across_A": 1.89, "interface_dipole_eV": -1.77, "alignment": "straddling (type I), with the lower conduction edge in GeO₂ and the higher valence edge in GeO₂"}, "standard_errors": {}, "definitions": {"valence_offset_eV": "The film's valence edge less the substrate's.", "conduction_offset_eV": "The film's conduction edge less the substrate's.", "work_of_separation_J_per_m2": "The energy to part the interface into two relaxed slabs, with the film still strained.", "shortest_distance_across_A": "The shortest distance between an atom of the substrate and one of the film.", "interface_dipole_eV": "How far joining raises the film's levels against the substrate's, from where a common vacuum level puts them."}, "search": ["the learned potential PET-MAD, with D3's dispersion, relaxed 32 placings, and has a work of separation of 1.19 J/m² for this one", "GeO₂ ends, before relaxing and in one cell of its face, in O, Ge₂O₂ at 1.2 Å, O at 2.4 Å", "CaMgC₂O₆ ends, before relaxing and in one cell of its face, in O₂, CaMgCO at 1.0 Å, CO at 1.3 Å, O₂ at 1.6 Å"], "other_endings": [], "bonding": "shortest distance across 1.89 Å (O–Ge, the film's atom first); contacts within 1.17 times their covalent radii and 0.7 Å of both atoms' shortest: O–Ge 2.8 per nm² at 1.89–1.92 Å, Mg–O 1.4 per nm² at 1.93 Å, Ca–O 2.8 per nm² at 2.34–2.37 Å", "structure": {"cell_A": [[-5.751, 0.0, 0.0], [-2.875, -12.444, 0.0], [0.0, 0.0, 51.84]], "symbols": "O Ge Ge O O O O Ge Ge O O O O Ge Ge O O O O Ge Ge O O O O Ge Ge O O O O Ge Ge O O O O Ge Ge O O O O Ge Ge O O O O Ge Ge O O O O Ge Ge O O O O Ge Ge O O O O Ge Ge O O O O Ge Ge O O O O Ge Ge O O O O Ge Ge O O O O Ge Ge O O O O Ge Ge O O O O Ge Ge O O O O Ge Ge O O O O Ge Ge O O O O Ge Ge O O O O Ge Ge O O O O Ge Ge O O O O Ge Ge O O O O O O C Ca Mg C O O O O O O C Ca Mg C O O O O O O C Ca Mg C O O O O O O C Ca Mg C O O O O O O C Ca Mg C O O O O O O C Ca Mg C O O O O O O C Ca Mg C O O O O O O C Ca Mg C O O O O O O C Ca Mg C O O O O O O C Ca Mg C O O O O O O C Ca Mg C O O O O O O C Ca Mg C O O O O O O C Ca Mg C O O O", "substrate_atoms": 144, "positions_from_the_learned_potential_A": [[-5.75, -6.22, 6.58], [-5.75, -3.11, 7.97], [-4.32, -6.22, 7.66], [-4.31, -4.26, 7.68], [-4.31, -1.96, 7.67], [-5.75, -6.23, 9.02], [-5.75, -3.11, 9.76], [-5.75, -6.22, 10.89], [-4.31, -3.11, 11.0], [-4.31, -1.22, 10.95], [-4.31, -5.0, 10.95], [-5.75, -3.11, 12.16], [-5.75, -6.22, 12.85], [-5.75, -3.11, 14.06], [-4.31, -6.22, 14.06], [-4.31, -4.32, 14.06], [-4.31, -1.9, 14.06], [-5.75, -6.22, 15.27], [-5.75, -3.11, 15.96], [-5.75, -6.22, 17.17], [-4.31, -3.11, 17.17], [-4.31, -1.21, 17.17], [-4.31, -5.01, 17.17], [-5.75, -3.11, 18.38], [-5.75, -6.22, 19.07], [-5.75, -3.11, 20.31], [-4.33, -6.22, 20.26], [-4.31, -4.32, 20.3], [-4.31, -1.89, 20.29], [-5.75, -6.22, 21.52], [-5.76, -3.1, 22.2], [-5.75, -6.2, 23.49], [-4.31, -3.12, 23.4], [-4.35, -1.16, 23.52], [-4.27, -5.04, 23.44], [-5.69, -3.11, 24.63], [-2.88, -6.22, 6.58], [-2.88, -3.11, 7.97], [-1.44, -6.22, 7.66], [-1.44, -4.26, 7.68], [-1.44, -1.96, 7.67], [-2.87, -6.23, 9.02], [-2.88, -3.11, 9.76], [-2.88, -6.22, 10.89], [-1.44, -3.11, 11.0], [-1.44, -1.22, 10.95], [-1.44, -5.0, 10.95], [-2.88, -3.11, 12.16], [-2.88, -6.22, 12.85], [-2.88, -3.11, 14.06], [-1.44, -6.22, 14.06], [-1.44, -4.32, 14.06], [-1.44, -1.9, 14.06], [-2.88, -6.22, 15.27], [-2.88, -3.11, 15.96], [-2.88, -6.22, 17.17], [-1.44, -3.11, 17.17], [-1.44, -1.21, 17.17], [-1.44, -5.01, 17.17], [-2.88, -3.11, 18.38], [-2.88, -6.22, 19.07], [-2.87, -3.1, 20.3], [-7.17, -6.22, 20.25], [-1.44, -4.32, 20.29], [-1.44, -1.89, 20.28], [-2.87, -6.24, 21.43], [-2.86, -3.07, 22.2], [-2.87, -6.22, 23.21], [-1.43, -3.1, 23.55], [-1.4, -1.17, 23.49], [-1.47, -5.02, 23.42], [-2.92, -3.09, 24.65], [-5.75, -12.44, 6.58], [-5.75, -9.33, 7.97], [-1.44, -0.0, 7.66], [-4.31, -10.49, 7.68], [-4.31, -8.18, 7.67], [-2.87, -0.01, 9.02], [-5.75, -9.33, 9.76], [-2.88, -0.0, 10.89], [-4.31, -9.33, 11.0], [-4.31, -7.45, 10.95], [-4.31, -11.22, 10.95], [-5.75, -9.33, 12.16], [-2.88, 0.0, 12.85], [-5.75, -9.33, 14.06], [-1.44, 0.0, 14.06], [-4.31, -10.54, 14.06], [-4.31, -8.12, 14.06], [-2.88, 0.0, 15.27], [-5.75, -9.33, 15.96], [-2.88, 0.0, 17.17], [-4.31, -9.33, 17.17], [-4.31, -7.43, 17.17], [-4.31, -11.23, 17.17], [-5.75, -9.33, 18.38], [-2.88, 0.0, 19.07], [-5.75, -9.33, 20.32], [-1.46, -0.0, 20.25], [-4.31, -10.55, 20.29], [-4.32, -8.12, 20.28], [-5.75, -12.44, 21.52], [-5.76, -9.32, 22.22], [-5.75, -12.42, 23.46], [-4.29, -9.31, 23.47], [-4.28, -7.38, 23.5], [-4.29, -11.26, 23.46], [-5.74, -9.33, 24.6], [-2.88, -12.44, 6.58], [-2.88, -9.33, 7.97], [-4.32, -0.0, 7.66], [-7.19, -10.49, 7.68], [-7.19, -8.18, 7.67], [-5.75, -0.01, 9.02], [-2.88, -9.33, 9.76], [-0.0, -0.0, 10.89], [-7.19, -9.33, 11.0], [-7.19, -7.45, 10.95], [-7.19, -11.22, 10.95], [-2.88, -9.33, 12.16], [0.0, 0.0, 12.85], [-2.88, -9.33, 14.06], [-4.31, 0.0, 14.06], [-7.19, -10.54, 14.06], [-7.19, -8.12, 14.06], [0.0, 0.0, 15.27], [-2.88, -9.33, 15.96], [0.0, 0.0, 17.17], [-7.19, -9.33, 17.17], [-7.19, -7.43, 17.17], [-7.19, -11.23, 17.17], [-2.88, -9.33, 18.38], [0.0, 0.0, 19.07], [-2.88, -9.32, 20.29], [-7.17, -12.44, 20.25], [-7.19, -10.55, 20.29], [-7.18, -8.12, 20.28], [-0.0, -0.0, 21.44], [-2.87, -9.31, 22.19], [-2.88, -12.43, 23.21], [-7.22, -9.32, 23.51], [-7.22, -7.38, 23.52], [-7.22, -11.26, 23.49], [-2.9, -9.37, 24.64], [-0.97, -3.61, 45.26], [-8.38, -11.63, 44.84], [-2.23, -9.4, 44.79], [-7.93, -10.59, 44.29], [-5.77, -1.53, 44.11], [-7.12, -7.74, 44.1], [-6.67, -4.36, 44.26], [-6.65, -5.68, 44.3], [-5.24, -8.15, 43.8], [-3.9, -3.28, 43.48], [-6.49, -3.81, 43.09], [-7.36, -10.7, 43.08], [-3.69, -1.1, 43.14], [-3.5, -2.33, 42.75], [-4.64, -5.49, 42.73], [-5.76, -11.71, 42.54], [-4.96, -8.61, 42.65], [-4.71, -9.86, 42.44], [-1.13, -0.3, 42.38], [-2.08, -7.66, 42.22], [-4.86, -7.78, 41.66], [-2.96, -2.55, 41.6], [-2.49, -5.55, 41.58], [-2.01, -6.72, 41.34], [-2.71, -9.91, 41.23], [-1.37, -3.7, 41.2], [-0.66, -0.59, 41.22], [-5.99, -1.79, 40.99], [-5.4, -4.66, 40.76], [-6.33, -11.92, 40.61], [-3.44, -12.13, 40.31], [-7.24, -6.96, 40.19], [-6.45, -9.79, 39.99], [-6.13, -11.0, 39.73], [-4.03, -1.75, 39.71], [-5.47, -7.93, 39.73], [-4.87, -4.91, 39.62], [-4.51, -6.1, 39.33], [-3.71, -8.89, 39.34], [-1.8, -3.79, 39.17], [-4.68, -3.96, 38.77], [-5.67, -11.33, 38.59], [-1.97, -1.64, 38.56], [-1.65, -2.86, 38.29], [-2.45, -6.01, 38.24], [-3.89, -12.23, 38.24], [-3.26, -9.16, 38.18], [-2.94, -10.38, 37.9], [-4.99, -0.7, 37.89], [-5.98, -8.05, 37.7], [-3.11, -8.22, 37.3], [-1.22, -3.15, 37.12], [-6.14, -5.9, 37.09], [-5.82, -7.12, 36.82], [-6.63, -10.27, 36.77], [-5.19, -4.05, 36.77], [-4.56, -0.98, 36.71], [-4.24, -2.2, 36.43], [-3.42, -4.96, 36.42], [-4.4, -12.32, 36.23], [-4.41, -0.04, 35.83], [-5.4, -7.41, 35.65], [-4.57, -10.16, 35.62], [-4.25, -11.38, 35.35], [-2.18, -2.09, 35.3], [-3.62, -8.31, 35.3], [-2.98, -5.24, 35.24], [-2.67, -6.46, 34.96], [-7.59, -9.22, 34.94], [-5.7, -4.13, 34.76], [-2.84, -4.3, 34.36], [-3.82, -11.67, 34.17], [-5.87, -1.98, 34.15], [-5.55, -3.2, 33.88], [-6.35, -6.35, 33.82], [-4.92, -0.13, 33.83], [-7.16, -9.51, 33.77], [-6.84, -10.73, 33.49], [-3.14, -1.04, 33.47], [-4.13, -8.4, 33.29], [-7.01, -8.57, 32.89], [-5.13, -3.49, 32.7], [-4.29, -6.24, 32.68], [-3.97, -7.46, 32.41], [-4.78, -10.61, 32.35], [-3.34, -4.39, 32.35], [-2.71, -1.32, 32.29], [-2.39, -2.54, 32.02], [-1.57, -5.3, 32.0], [-5.43, -0.21, 31.82], [-2.54, -0.39, 31.44], [-3.52, -7.74, 31.25], [-2.74, -10.52, 31.2], [-8.13, -11.72, 30.95], [-6.08, -2.43, 30.89], [-7.51, -8.65, 30.86], [-6.81, -5.59, 30.85], [-6.46, -6.8, 30.59], [-5.81, -9.69, 30.46], [-3.77, -4.51, 30.24], [-6.63, -4.65, 30.0], [-7.62, -11.99, 29.8], [-4.1, -2.38, 29.65], [-3.69, -3.57, 29.38], [-4.45, -6.83, 29.25], [-3.03, -0.57, 29.43], [-5.26, -10.02, 29.35], [-4.84, -11.21, 29.15], [-1.34, -1.53, 29.06], [-2.35, -8.69, 28.89], [-5.07, -9.14, 28.43], [-3.22, -3.8, 28.19], [-2.37, -6.54, 28.29], [-2.08, -7.77, 28.0], [-2.81, -10.96, 27.96], [-1.43, -4.74, 28.06], [-0.77, -1.73, 27.92], [-6.33, -2.95, 27.54], [-5.51, -5.67, 27.49], [-3.37, -0.6, 27.43], [-0.33, -0.78, 27.21], [-7.35, -8.09, 26.89], [-6.54, -10.96, 26.74], [-6.15, -12.16, 26.51], [-4.32, -2.54, 26.44], [-5.75, -9.08, 26.5], [-5.31, -6.36, 26.42], [-4.6, -7.41, 26.47], [-5.89, -5.92, 25.35], [-2.8, -0.11, 25.39]], "relaxed_positions_A": [[-5.75, -6.22, 6.58], [-5.75, -3.11, 7.97], [-4.32, -6.22, 7.66], [-4.31, -4.26, 7.68], [-4.31, -1.96, 7.67], [-5.75, -6.23, 9.02], [-5.75, -3.11, 9.76], [-5.75, -6.22, 10.89], [-4.31, -3.11, 11.0], [-4.31, -1.22, 10.95], [-4.31, -5.0, 10.95], [-5.75, -3.11, 12.16], [-5.75, -6.22, 12.85], [-5.75, -3.11, 14.06], [-4.31, -6.22, 14.06], [-4.31, -4.32, 14.06], [-4.31, -1.9, 14.06], [-5.75, -6.22, 15.27], [-5.75, -3.11, 15.96], [-5.75, -6.22, 17.17], [-4.31, -3.11, 17.17], [-4.31, -1.21, 17.17], [-4.31, -5.01, 17.17], [-5.75, -3.11, 18.38], [-5.75, -6.22, 19.07], [-5.75, -3.11, 20.31], [-4.33, -6.23, 20.26], [-4.31, -4.33, 20.29], [-4.31, -1.89, 20.28], [-5.75, -6.22, 21.52], [-5.76, -3.12, 22.19], [-5.76, -6.2, 23.49], [-4.31, -3.13, 23.4], [-4.35, -1.17, 23.49], [-4.27, -5.04, 23.44], [-5.69, -3.12, 24.62], [-2.88, -6.22, 6.58], [-2.88, -3.11, 7.97], [-1.44, -6.22, 7.66], [-1.44, -4.26, 7.68], [-1.44, -1.96, 7.67], [-2.87, -6.23, 9.02], [-2.88, -3.11, 9.76], [-2.88, -6.22, 10.89], [-1.44, -3.11, 11.0], [-1.44, -1.22, 10.95], [-1.44, -5.0, 10.95], [-2.88, -3.11, 12.16], [-2.88, -6.22, 12.85], [-2.88, -3.11, 14.06], [-1.44, -6.22, 14.06], [-1.44, -4.32, 14.06], [-1.44, -1.9, 14.06], [-2.88, -6.22, 15.27], [-2.88, -3.11, 15.96], [-2.88, -6.22, 17.17], [-1.44, -3.11, 17.17], [-1.44, -1.21, 17.17], [-1.44, -5.01, 17.17], [-2.88, -3.11, 18.38], [-2.88, -6.22, 19.07], [-2.87, -3.11, 20.31], [-7.17, -6.22, 20.26], [-1.44, -4.33, 20.29], [-1.44, -1.89, 20.27], [-2.87, -6.24, 21.43], [-2.87, -3.08, 22.2], [-2.87, -6.22, 23.21], [-1.43, -3.1, 23.55], [-1.41, -1.18, 23.48], [-1.48, -5.02, 23.42], [-2.91, -3.1, 24.65], [-5.75, -12.44, 6.58], [-5.75, -9.33, 7.97], [-1.44, -0.0, 7.66], [-4.31, -10.49, 7.68], [-4.31, -8.18, 7.67], [-2.87, -0.01, 9.02], [-5.75, -9.33, 9.76], [-2.88, -0.0, 10.89], [-4.31, -9.33, 11.0], [-4.31, -7.45, 10.95], [-4.31, -11.22, 10.95], [-5.75, -9.33, 12.16], [-2.88, 0.0, 12.85], [-5.75, -9.33, 14.06], [-1.44, 0.0, 14.06], [-4.31, -10.54, 14.06], [-4.31, -8.12, 14.06], [-2.88, 0.0, 15.27], [-5.75, -9.33, 15.96], [-2.88, 0.0, 17.17], [-4.31, -9.33, 17.17], [-4.31, -7.43, 17.17], [-4.31, -11.23, 17.17], [-5.75, -9.33, 18.38], [-2.88, 0.0, 19.07], [-5.75, -9.33, 20.33], [-1.46, 0.0, 20.26], [-4.31, -10.55, 20.29], [-4.31, -8.12, 20.28], [-5.75, -12.44, 21.52], [-5.75, -9.33, 22.21], [-5.76, -12.43, 23.46], [-4.29, -9.32, 23.47], [-4.29, -7.38, 23.5], [-4.29, -11.27, 23.47], [-5.74, -9.33, 24.59], [-2.88, -12.44, 6.58], [-2.88, -9.33, 7.97], [-4.32, -0.0, 7.66], [-7.19, -10.49, 7.68], [-7.19, -8.18, 7.67], [-5.75, -0.01, 9.02], [-2.88, -9.33, 9.76], [-0.0, -0.0, 10.89], [-7.19, -9.33, 11.0], [-7.19, -7.45, 10.95], [-7.19, -11.22, 10.95], [-2.88, -9.33, 12.16], [0.0, 0.0, 12.85], [-2.88, -9.33, 14.06], [-4.31, 0.0, 14.06], [-7.19, -10.54, 14.06], [-7.19, -8.12, 14.06], [0.0, 0.0, 15.27], [-2.88, -9.33, 15.96], [0.0, 0.0, 17.17], [-7.19, -9.33, 17.17], [-7.19, -7.43, 17.17], [-7.19, -11.23, 17.17], [-2.88, -9.33, 18.38], [0.0, 0.0, 19.07], [-2.87, -9.33, 20.3], [-7.17, -12.44, 20.25], [-7.18, -10.55, 20.28], [-7.18, -8.12, 20.28], [-0.0, 0.0, 21.44], [-2.87, -9.32, 22.18], [-2.89, -12.44, 23.21], [-7.22, -9.33, 23.51], [-7.23, -7.39, 23.51], [-7.23, -11.27, 23.49], [-2.9, -9.38, 24.64], [-0.96, -3.59, 45.25], [-8.37, -11.61, 44.83], [-2.21, -9.39, 44.77], [-7.92, -10.57, 44.28], [-5.76, -1.52, 44.1], [-7.11, -7.73, 44.09], [-6.65, -4.35, 44.25], [-6.64, -5.66, 44.29], [-5.23, -8.13, 43.79], [-3.88, -3.26, 43.47], [-6.47, -3.8, 43.08], [-7.35, -10.68, 43.07], [-3.67, -1.09, 43.13], [-3.49, -2.32, 42.74], [-4.62, -5.48, 42.72], [-5.75, -11.7, 42.53], [-4.94, -8.6, 42.64], [-4.69, -9.85, 42.43], [-1.11, -0.29, 42.37], [-2.07, -7.65, 42.21], [-4.85, -7.77, 41.65], [-2.94, -2.54, 41.59], [-2.48, -5.54, 41.57], [-2.0, -6.7, 41.33], [-2.7, -9.9, 41.22], [-1.36, -3.68, 41.19], [-0.65, -0.58, 41.21], [-5.97, -1.78, 40.98], [-5.38, -4.65, 40.75], [-6.32, -11.91, 40.6], [-3.43, -12.12, 40.3], [-7.23, -6.95, 40.18], [-6.43, -9.78, 39.98], [-6.12, -10.99, 39.72], [-4.01, -1.74, 39.7], [-5.46, -7.92, 39.72], [-4.86, -4.9, 39.61], [-4.5, -6.09, 39.32], [-3.7, -8.88, 39.33], [-1.79, -3.78, 39.16], [-4.67, -3.95, 38.76], [-5.66, -11.32, 38.58], [-1.95, -1.63, 38.55], [-1.63, -2.84, 38.28], [-2.44, -6.0, 38.23], [-3.88, -12.22, 38.23], [-3.25, -9.15, 38.17], [-2.93, -10.37, 37.89], [-4.98, -0.68, 37.88], [-5.96, -8.04, 37.69], [-3.1, -8.21, 37.29], [-1.21, -3.14, 37.11], [-6.13, -5.89, 37.08], [-5.81, -7.11, 36.81], [-6.61, -10.26, 36.76], [-5.18, -4.04, 36.76], [-4.55, -0.97, 36.7], [-4.23, -2.19, 36.42], [-3.4, -4.95, 36.4], [-4.39, -12.3, 36.22], [-4.4, -0.03, 35.82], [-5.39, -7.4, 35.64], [-4.55, -10.15, 35.61], [-4.23, -11.37, 35.34], [-2.16, -2.08, 35.28], [-3.6, -8.3, 35.29], [-2.97, -5.23, 35.23], [-2.65, -6.45, 34.95], [-7.58, -9.21, 34.93], [-5.69, -4.12, 34.75], [-2.82, -4.29, 34.35], [-3.81, -11.66, 34.16], [-5.85, -1.97, 34.14], [-5.54, -3.19, 33.87], [-6.34, -6.34, 33.81], [-4.9, -0.12, 33.81], [-7.15, -9.49, 33.76], [-6.83, -10.71, 33.48], [-3.13, -1.03, 33.46], [-4.12, -8.38, 33.28], [-7.0, -8.55, 32.88], [-5.11, -3.48, 32.69], [-4.28, -6.23, 32.67], [-3.96, -7.45, 32.4], [-4.76, -10.6, 32.34], [-3.33, -4.38, 32.34], [-2.7, -1.31, 32.28], [-2.38, -2.53, 32.01], [-1.55, -5.29, 31.99], [-5.42, -0.2, 31.8], [-2.52, -0.38, 31.43], [-3.5, -7.73, 31.24], [-2.74, -10.51, 31.18], [-8.11, -11.71, 30.94], [-6.06, -2.41, 30.9], [-7.49, -8.63, 30.86], [-6.79, -5.58, 30.85], [-6.43, -6.78, 30.58], [-5.79, -9.68, 30.45], [-3.75, -4.5, 30.23], [-6.6, -4.63, 30.0], [-7.6, -11.98, 29.79], [-4.09, -2.37, 29.64], [-3.67, -3.56, 29.37], [-4.41, -6.8, 29.26], [-3.01, -0.55, 29.43], [-5.23, -10.0, 29.34], [-4.81, -11.2, 29.15], [-1.32, -1.52, 29.06], [-2.32, -8.66, 28.87], [-5.03, -9.12, 28.42], [-3.2, -3.78, 28.18], [-2.35, -6.52, 28.26], [-2.05, -7.74, 27.98], [-2.78, -10.92, 27.97], [-1.4, -4.71, 28.06], [-0.75, -1.71, 27.92], [-6.3, -2.93, 27.54], [-5.48, -5.65, 27.48], [-3.36, -0.6, 27.43], [-0.31, -0.75, 27.2], [-7.32, -8.07, 26.87], [-6.5, -10.96, 26.73], [-6.15, -12.17, 26.51], [-4.3, -2.53, 26.44], [-5.71, -9.07, 26.5], [-5.28, -6.36, 26.42], [-4.57, -7.39, 26.46], [-5.87, -5.92, 25.35], [-2.83, -0.14, 25.38]], "largest_force_eV_per_A": 0.211}, "notes_on_the_results": {"warnings": ["The joined cell has rearranged, moving an atom of O in CaMgC₂O₆ by 1.4 Å, and another search could end elsewhere.", "Alone, the slab of CaMgC₂O₆ has rearranged, moving an atom of O by 2.1 Å. Its bare levels are that slab's, and the work is measured against it."]}, "run_times": ["structure search with the learned potential PET-MAD and D3 (274 atoms): 1,400 s on 16 vCPUs (AMD EPYC).", "r²SCAN+rVV10 potentials and edges of a bulk crystal in our DFT code, 2 runs (6 to 10 atoms): 4 to 6 s each on 16 vCPUs (AMD EPYC).", "HSE06 band edges of a bulk crystal in our DFT code, 2 runs (6 to 10 atoms): 5 to 7 s each on 16 vCPUs (AMD EPYC, Intel Xeon).", "r²SCAN+rVV10 relaxation of a slab in our DFT code, 3 runs (130 to 274 atoms): 447 to 1,681 s each on 16 vCPUs (Intel Xeon).", "r²SCAN+rVV10 single point of a slab in our DFT code, 3 runs (130 to 274 atoms): 154 to 324 s each on 16 vCPUs (Intel Xeon)."]}